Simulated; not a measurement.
{"material": "P6₃mc BeO(10-10) on Pbcm TlF(100)", "family": "junctions of semiconductors and insulators", "design": {"substrate": "TlF", "film": "BeO", "fit": 1}, "method": "One abrupt interface between two stoichiometric slabs in vacuum, at 0 K, with the film strained to the substrate. Indices are on the axes of each space group's standard setting. Each crystal was relaxed beforehand in r²SCAN+rVV10 in VASP. The learned potential PET-MAD ranked its faces and endings, and with D3 chose the arrangement, and but for magnetic metals and some other magnets set the film's thinning and inner displacements and each slab's far face, which DFT holds as they are. r²SCAN+rVV10 in our DFT code (PAW, 480 eV, dipole correction) relaxed up to 6 Å on each side of the interface, and the same atoms of each slab alone, for up to three pairs of endings. The values are those of the pair with the highest work of separation less the cost of its two cuts, which is the potential's less what the bare slabs gain in DFT. Band edges are those of the unstrained bulk crystals in HSE06, plus any spin–orbit shift from r²SCAN in VASP, lined up by the atoms' potentials in each slab's middle, and followed to the interface along any field there.", "check_against_measurements": {"summary": "The valence offsets were compared with published measurements on 103 pairs, whatever face was measured, and the conduction offsets on 40, many of them derived from measured gaps. They were 0.91 and 0.93 eV off (root mean square). Half of the valence offsets were within 0.38 eV, but 19 missed by over 1 eV, and the worst by 3.9 eV. Sorted afterwards, those with a face that is said to be made neutral by a partly filled plane, or with a warning of a field, did no better than predicting no change, and those with a gap of over 6 eV were about 1.2 eV off. The work and the dipole are unchecked. About a fifth of the library was added after this comparison: most of its magnets, ordered alloys and semimetals, every crystal of over 24 atoms, and those with Pr, Nd or a noble gas.", "properties": {"valence offset": {"bar": "missed, with a mean error in a change of 0.92 eV, against a bar of 0.35 and 1.76 for predicting no change", "least_change_taken_as_resolved": "0.95 eV"}, "conduction offset": {"bar": "missed, with a mean error in a change of 0.70 eV, against a bar of 0.35 and 1.42 for predicting no change", "least_change_taken_as_resolved": "0.95 eV"}}}, "warnings": ["Nothing tests how far the two crystals would react in time, or whether this interface could be grown. Other faces, endings or oxygen contents can give very different values."], "substrate": {"formula": "TlF", "space_group": "Pbcm", "lattice_lengths_A": [6.046, 5.356, 5.044], "face": "(100)", "cells_in_the_ending": 1, "outer_planes_before_relaxing": "Tl₂, F₂ at 0.8 Å, F₂ at 2.4 Å", "on_the_relaxed_bare_face": "each element's outermost atom lies at a depth of 0.0 Å for Tl and 0.8 Å for F", "hse06_gap_eV": 3.49, "r2scan_rvv10_gap_without_spin_orbit_coupling_eV": 3.12, "spin_orbit_coupling_included": true, "bare_ionisation_energy_eV": 6.1, "bare_electron_affinity_eV": 2.6}, "film": {"formula": "BeO", "space_group": "P6_3mc", "lattice_lengths_A": [2.689, 2.689, 4.366], "face": "(10-10)", "cells_in_the_ending": 1, "outer_planes_before_relaxing": "BeO, BeO at 0.8 Å, BeO at 2.3 Å", "on_the_relaxed_bare_face": "each element's outermost atom lies at a depth of 0.0 Å for O and 0.2 Å for Be", "note": "The lattice lengths are the unstrained crystal's, and the bare levels the strained film's.", "hse06_gap_eV": 9.59, "r2scan_rvv10_gap_without_spin_orbit_coupling_eV": 8.51, "spin_orbit_coupling_included": false, "bare_ionisation_energy_eV": 8.46, "bare_electron_affinity_eV": -1.13}, "fit": "7 cells of BeO(10-10) on 3 of TlF(100), with [1-21-3] along [001], in 81.0 Å² and 268 atoms; the film is strained by +0.8% and −2.2% in the plane and +0.2% along its normal", "values": {"valence_offset_eV": -2.4, "conduction_offset_eV": 3.7, "work_of_separation_J_per_m2": 0.31, "shortest_distance_across_A": 3.06, "interface_dipole_eV": -0.03, "alignment": "straddling (type I), with the lower conduction edge in TlF and the higher valence edge in TlF"}, "standard_errors": {}, "definitions": {"valence_offset_eV": "The film's valence edge less the substrate's.", "conduction_offset_eV": "The film's conduction edge less the substrate's.", "work_of_separation_J_per_m2": "The energy to part the interface into two relaxed slabs, with the film still strained.", "shortest_distance_across_A": "The shortest distance between an atom of the substrate and one of the film.", "interface_dipole_eV": "How far joining raises the film's levels against the substrate's, from where a common vacuum level puts them."}, "search": ["the learned potential PET-MAD, with D3's dispersion, relaxed 32 placings, and has a work of separation of 0.41 J/m² for this one", "TlF ends, before relaxing and in one cell of its face, in Tl₂, F₂ at 0.8 Å, F₂ at 2.4 Å", "BeO ends, before relaxing and in one cell of its face, in BeO, BeO at 0.8 Å, BeO at 2.3 Å"], "other_endings": [], "bonding": "shortest distance across 3.06 Å (Be–Tl, the film's atom first); contacts within 1.17 times their covalent radii and 0.7 Å of both atoms' shortest: none", "structure": {"cell_A": [[5.044, 0.0, 0.0], [0.0, 16.067, 0.0], [0.0, 0.0, 46.08]], "symbols": "Tl Tl F F F F Tl Tl Tl Tl F F F F Tl Tl Tl Tl F F F F Tl Tl Tl Tl F F F F Tl Tl Tl Tl F F F F Tl Tl Tl Tl F F F F Tl Tl Tl Tl F F F F Tl Tl Tl Tl F F F F Tl Tl Tl Tl F F F F Tl Tl Be O Be O Be O Be O Be O Be O Be O Be O Be O Be O Be O Be O Be O Be O Be O Be O Be O Be O Be O Be O Be O Be O Be O Be O Be O Be O Be O Be O Be O Be O Be O Be O Be O Be O Be O Be O Be O Be O Be O Be O Be O Be O Be O Be O Be O Be O Be O Be O Be O Be O Be O Be O Be O Be O Be O Be O Be O Be O Be O Be O Be O Be O Be O Be O Be O Be O Be O Be O Be O Be O Be O Be O Be O Be O Be O Be O Be O Be O Be O Be O Be O Be O Be O Be O Be O Be O Be O Be O Be O Be O Be O Be O Be O Be O Be O Be O Be O Be O", "substrate_atoms": 72, "positions_from_the_learned_potential_A": [[1.26, 2.63, 6.61], [3.78, 0.07, 6.6], [1.27, 5.04, 7.36], [3.79, 3.02, 7.36], [3.78, 0.34, 9.02], [1.26, 2.35, 9.03], [3.78, 2.74, 9.78], [1.26, 5.29, 9.78], [1.26, 2.61, 12.7], [3.78, 0.07, 12.7], [1.26, 5.02, 13.45], [3.78, 3.01, 13.45], [3.78, 0.34, 15.12], [1.26, 2.34, 15.12], [3.78, 2.75, 15.87], [1.26, 5.29, 15.87], [1.28, 2.62, 18.79], [3.8, 0.1, 18.72], [1.25, 5.01, 19.56], [3.82, 3.05, 19.52], [3.88, 0.4, 21.11], [1.36, 2.41, 21.19], [3.84, 2.75, 21.92], [1.26, 5.26, 21.97], [1.26, 7.98, 6.61], [3.78, 5.42, 6.6], [1.27, 10.39, 7.36], [3.79, 8.37, 7.36], [3.78, 5.69, 9.02], [1.26, 7.7, 9.03], [3.78, 8.1, 9.78], [1.26, 10.65, 9.78], [1.26, 7.96, 12.7], [3.78, 5.43, 12.7], [1.26, 10.37, 13.45], [3.78, 8.37, 13.45], [3.78, 5.69, 15.12], [1.26, 7.7, 15.12], [3.78, 8.1, 15.87], [1.26, 10.64, 15.87], [1.22, 7.94, 18.81], [3.77, 5.46, 18.83], [1.2, 10.34, 19.4], [3.72, 8.36, 19.54], [3.71, 5.66, 21.23], [1.12, 7.66, 21.21], [3.75, 8.09, 22.01], [1.19, 10.64, 21.9], [1.26, 13.34, 6.61], [3.78, 10.78, 6.6], [1.27, 15.75, 7.36], [3.79, 13.73, 7.36], [3.78, 11.05, 9.02], [1.26, 13.06, 9.03], [3.78, 13.45, 9.78], [1.26, 16.0, 9.78], [1.26, 13.32, 12.7], [3.78, 10.78, 12.7], [1.26, 15.73, 13.45], [3.78, 13.73, 13.45], [3.78, 11.05, 15.12], [1.26, 13.05, 15.12], [3.78, 13.46, 15.87], [1.26, 16.0, 15.87], [1.25, 13.31, 18.73], [3.74, 10.77, 18.77], [1.29, 15.75, 19.43], [3.78, 13.78, 19.32], [3.66, 11.06, 21.15], [1.26, 13.09, 21.12], [3.74, 13.52, 21.84], [1.26, 16.01, 21.89], [2.88, 5.5, 39.25], [1.63, 6.3, 39.48], [0.47, 5.43, 38.84], [4.14, 6.31, 38.76], [2.25, 4.29, 37.14], [0.9, 5.16, 37.18], [1.19, 6.58, 36.42], [4.86, 7.46, 36.41], [2.98, 5.44, 34.86], [1.62, 6.31, 34.86], [0.46, 5.44, 34.08], [4.14, 6.31, 34.08], [2.26, 4.29, 32.52], [0.89, 5.16, 32.52], [1.18, 6.58, 31.75], [4.86, 7.45, 31.75], [2.98, 5.44, 30.19], [1.62, 6.31, 30.19], [0.46, 5.44, 29.41], [4.14, 6.31, 29.42], [2.27, 4.28, 27.85], [0.9, 5.16, 27.85], [4.78, 4.29, 27.13], [3.42, 5.16, 27.09], [3.0, 5.43, 25.45], [1.62, 6.31, 25.5], [0.36, 5.5, 25.0], [4.15, 6.3, 24.78], [4.32, 7.8, 39.25], [3.07, 8.59, 39.48], [1.91, 7.72, 38.84], [0.54, 8.6, 38.76], [3.7, 6.59, 37.14], [2.34, 7.45, 37.18], [2.63, 8.87, 36.42], [1.26, 9.75, 36.41], [4.42, 7.73, 34.86], [3.06, 8.6, 34.86], [1.9, 7.73, 34.08], [0.53, 8.6, 34.08], [3.7, 6.58, 32.52], [2.34, 7.46, 32.52], [2.62, 8.88, 31.75], [1.25, 9.75, 31.75], [4.42, 7.73, 30.19], [3.06, 8.6, 30.19], [1.9, 7.73, 29.41], [0.53, 8.6, 29.42], [3.71, 6.57, 27.86], [2.34, 7.45, 27.85], [1.18, 6.58, 27.14], [4.86, 7.45, 27.09], [4.45, 7.72, 25.45], [3.07, 8.6, 25.51], [1.8, 7.8, 25.04], [0.56, 8.59, 24.78], [0.71, 10.1, 39.25], [4.51, 10.89, 39.48], [3.36, 10.02, 38.84], [1.98, 10.9, 38.76], [0.09, 8.89, 37.14], [3.78, 9.75, 37.18], [4.07, 11.17, 36.42], [2.7, 12.05, 36.41], [0.82, 10.03, 34.86], [4.5, 10.9, 34.86], [3.34, 10.03, 34.08], [1.98, 10.9, 34.08], [0.1, 8.88, 32.52], [3.78, 9.75, 32.52], [4.06, 11.17, 31.75], [2.7, 12.05, 31.75], [0.82, 10.03, 30.19], [4.5, 10.9, 30.19], [3.34, 10.03, 29.41], [1.98, 10.9, 29.42], [0.11, 8.87, 27.86], [3.78, 9.75, 27.85], [2.62, 8.88, 27.14], [1.26, 9.75, 27.09], [0.84, 10.01, 25.46], [4.51, 10.89, 25.5], [3.25, 10.09, 25.04], [2.0, 10.88, 24.79], [3.6, 14.69, 39.25], [2.35, 15.48, 39.48], [1.19, 14.61, 38.84], [4.86, 15.49, 38.76], [2.98, 13.48, 37.14], [1.62, 14.34, 37.18], [1.91, 15.76, 36.42], [0.54, 0.57, 36.41], [3.7, 14.62, 34.86], [2.34, 15.49, 34.86], [1.18, 14.62, 34.08], [4.86, 15.49, 34.08], [2.98, 13.47, 32.52], [1.62, 14.34, 32.52], [1.9, 15.76, 31.75], [0.53, 0.57, 31.75], [3.7, 14.62, 30.19], [2.34, 15.49, 30.19], [1.18, 14.62, 29.41], [4.86, 15.49, 29.42], [3.0, 13.46, 27.86], [1.62, 14.34, 27.85], [0.46, 13.48, 27.14], [4.14, 14.34, 27.09], [3.72, 14.61, 25.46], [2.34, 15.49, 25.51], [1.07, 14.69, 25.04], [4.87, 15.48, 24.79], [2.15, 12.39, 39.25], [0.91, 13.18, 39.48], [4.8, 12.31, 38.84], [3.42, 13.19, 38.76], [1.53, 11.18, 37.14], [0.18, 12.04, 37.18], [0.47, 13.46, 36.42], [4.14, 14.34, 36.41], [2.26, 12.32, 34.86], [0.89, 13.19, 34.86], [4.78, 12.32, 34.08], [3.42, 13.19, 34.08], [1.54, 11.17, 32.52], [0.17, 12.05, 32.52], [0.46, 13.47, 31.75], [4.14, 14.34, 31.75], [2.26, 12.32, 30.19], [0.89, 13.19, 30.19], [4.78, 12.32, 29.41], [3.42, 13.19, 29.42], [1.55, 11.16, 27.86], [0.18, 12.04, 27.85], [4.06, 11.18, 27.14], [2.7, 12.04, 27.09], [2.28, 12.31, 25.46], [0.9, 13.19, 25.5], [4.68, 12.39, 25.05], [3.44, 13.18, 24.81], [5.04, 0.91, 39.25], [3.79, 1.71, 39.48], [2.63, 0.84, 38.84], [1.26, 1.72, 38.76], [4.42, 15.77, 37.14], [3.06, 0.57, 37.18], [3.35, 1.99, 36.42], [1.98, 2.87, 36.41], [0.1, 0.85, 34.86], [3.78, 1.72, 34.86], [2.62, 0.85, 34.08], [1.25, 1.72, 34.08], [4.42, 15.76, 32.52], [3.06, 0.57, 32.52], [3.34, 1.99, 31.75], [1.98, 2.86, 31.75], [0.1, 0.85, 30.19], [3.78, 1.72, 30.19], [2.62, 0.85, 29.41], [1.25, 1.72, 29.42], [4.43, 15.76, 27.86], [3.06, 0.57, 27.85], [1.89, 15.77, 27.14], [0.54, 0.57, 27.09], [0.11, 0.84, 25.45], [3.78, 1.72, 25.5], [2.51, 0.92, 25.04], [1.27, 1.7, 24.78], [1.43, 3.21, 39.25], [0.19, 4.0, 39.48], [4.08, 3.13, 38.84], [2.7, 4.01, 38.76], [0.81, 2.0, 37.14], [4.5, 2.86, 37.18], [4.79, 4.28, 36.42], [3.42, 5.16, 36.41], [1.54, 3.14, 34.86], [0.17, 4.01, 34.86], [4.06, 3.14, 34.08], [2.7, 4.01, 34.08], [0.82, 1.99, 32.52], [4.5, 2.86, 32.52], [4.78, 4.29, 31.75], [3.42, 5.16, 31.75], [1.54, 3.14, 30.19], [0.17, 4.01, 30.19], [4.06, 3.14, 29.41], [2.7, 4.01, 29.42], [0.83, 1.99, 27.86], [4.5, 2.86, 27.85], [3.33, 2.0, 27.14], [1.98, 2.86, 27.09], [1.55, 3.13, 25.44], [0.18, 4.01, 25.49], [3.96, 3.21, 25.01], [2.7, 4.01, 24.79]], "relaxed_positions_A": [[1.26, 2.63, 6.61], [3.78, 0.07, 6.6], [1.27, 5.04, 7.36], [3.79, 3.02, 7.36], [3.78, 0.34, 9.02], [1.26, 2.35, 9.03], [3.78, 2.74, 9.78], [1.26, 5.29, 9.78], [1.26, 2.61, 12.7], [3.78, 0.07, 12.7], [1.26, 5.02, 13.45], [3.78, 3.01, 13.45], [3.78, 0.34, 15.12], [1.26, 2.34, 15.12], [3.78, 2.75, 15.87], [1.26, 5.29, 15.87], [1.3, 2.64, 18.81], [3.82, 0.12, 18.7], [1.23, 5.02, 19.66], [3.84, 3.04, 19.62], [3.93, 0.38, 21.12], [1.39, 2.37, 21.21], [3.87, 2.71, 21.97], [1.24, 5.31, 22.02], [1.26, 7.98, 6.61], [3.78, 5.42, 6.6], [1.27, 10.39, 7.36], [3.79, 8.37, 7.36], [3.78, 5.69, 9.02], [1.26, 7.7, 9.03], [3.78, 8.1, 9.78], [1.26, 10.65, 9.78], [1.26, 7.96, 12.7], [3.78, 5.43, 12.7], [1.26, 10.37, 13.45], [3.78, 8.37, 13.45], [3.78, 5.69, 15.12], [1.26, 7.7, 15.12], [3.78, 8.1, 15.87], [1.26, 10.64, 15.87], [1.21, 7.93, 18.79], [3.76, 5.44, 18.85], [1.2, 10.33, 19.4], [3.71, 8.35, 19.55], [3.68, 5.68, 21.26], [1.11, 7.67, 21.21], [3.73, 8.11, 21.98], [1.18, 10.65, 21.86], [1.26, 13.34, 6.61], [3.78, 10.78, 6.6], [1.27, 15.75, 7.36], [3.79, 13.73, 7.36], [3.78, 11.05, 9.02], [1.26, 13.06, 9.03], [3.78, 13.45, 9.78], [1.26, 16.0, 9.78], [1.26, 13.32, 12.7], [3.78, 10.78, 12.7], [1.26, 15.73, 13.45], [3.78, 13.73, 13.45], [3.78, 11.05, 15.12], [1.26, 13.05, 15.12], [3.78, 13.46, 15.87], [1.26, 16.0, 15.87], [1.27, 13.34, 18.68], [3.73, 10.75, 18.73], [1.32, 15.77, 19.45], [3.8, 13.79, 19.33], [3.65, 11.05, 21.12], [1.29, 13.09, 21.08], [3.79, 13.52, 21.79], [1.33, 15.99, 21.87], [2.88, 5.5, 39.27], [1.63, 6.3, 39.51], [0.47, 5.43, 38.86], [4.14, 6.31, 38.79], [2.26, 4.29, 37.17], [0.9, 5.16, 37.2], [1.19, 6.57, 36.45], [4.86, 7.45, 36.44], [2.98, 5.43, 34.89], [1.62, 6.31, 34.88], [0.46, 5.43, 34.11], [4.14, 6.31, 34.11], [2.26, 4.29, 32.55], [0.9, 5.16, 32.55], [1.18, 6.58, 31.78], [4.86, 7.45, 31.78], [2.98, 5.43, 30.22], [1.62, 6.31, 30.22], [0.46, 5.43, 29.44], [4.14, 6.31, 29.44], [2.27, 4.28, 27.87], [0.9, 5.16, 27.88], [4.78, 4.29, 27.13], [3.42, 5.16, 27.12], [3.0, 5.43, 25.46], [1.62, 6.31, 25.52], [0.37, 5.49, 24.97], [4.15, 6.3, 24.8], [4.32, 7.8, 39.27], [3.07, 8.59, 39.51], [1.92, 7.72, 38.86], [0.54, 8.6, 38.79], [3.7, 6.59, 37.17], [2.34, 7.45, 37.2], [2.63, 8.87, 36.45], [1.26, 9.75, 36.44], [4.43, 7.73, 34.89], [3.06, 8.6, 34.88], [1.9, 7.73, 34.11], [0.53, 8.6, 34.11], [3.71, 6.58, 32.55], [2.34, 7.45, 32.55], [2.62, 8.88, 31.78], [1.26, 9.75, 31.78], [4.43, 7.73, 30.22], [3.06, 8.6, 30.22], [1.9, 7.73, 29.44], [0.53, 8.6, 29.44], [3.72, 6.57, 27.87], [2.34, 7.45, 27.88], [1.18, 6.58, 27.14], [4.86, 7.45, 27.12], [4.44, 7.71, 25.46], [3.06, 8.6, 25.53], [1.81, 7.79, 25.02], [0.56, 8.59, 24.81], [0.71, 10.09, 39.27], [4.51, 10.89, 39.51], [3.36, 10.02, 38.86], [1.98, 10.9, 38.79], [0.09, 8.88, 37.17], [3.78, 9.75, 37.2], [4.07, 11.16, 36.45], [2.7, 12.04, 36.44], [0.82, 10.02, 34.89], [4.5, 10.9, 34.88], [3.34, 10.02, 34.11], [1.98, 10.9, 34.11], [0.1, 8.88, 32.55], [3.78, 9.75, 32.55], [4.07, 11.17, 31.78], [2.7, 12.04, 31.78], [0.82, 10.02, 30.22], [4.5, 10.9, 30.22], [3.34, 10.02, 29.44], [1.98, 10.9, 29.44], [0.11, 8.87, 27.87], [3.78, 9.75, 27.88], [2.62, 8.88, 27.15], [1.26, 9.75, 27.12], [0.84, 10.01, 25.46], [4.51, 10.89, 25.52], [3.25, 10.08, 25.03], [2.0, 10.88, 24.82], [3.6, 14.68, 39.27], [2.35, 15.48, 39.51], [1.19, 14.61, 38.86], [4.86, 15.49, 38.79], [2.98, 13.47, 37.17], [1.62, 14.34, 37.2], [1.91, 15.76, 36.45], [0.54, 0.57, 36.44], [3.71, 14.62, 34.89], [2.34, 15.49, 34.88], [1.18, 14.62, 34.11], [4.86, 15.49, 34.11], [2.98, 13.47, 32.55], [1.62, 14.34, 32.55], [1.9, 15.76, 31.78], [0.53, 0.57, 31.78], [3.71, 14.62, 30.22], [2.34, 15.49, 30.22], [1.18, 14.62, 29.44], [4.86, 15.49, 29.44], [2.99, 13.46, 27.88], [1.62, 14.34, 27.88], [0.45, 13.48, 27.15], [4.14, 14.34, 27.12], [3.71, 14.61, 25.46], [2.33, 15.49, 25.52], [1.07, 14.68, 25.02], [4.86, 15.48, 24.81], [2.16, 12.39, 39.27], [0.91, 13.18, 39.51], [4.8, 12.31, 38.86], [3.42, 13.19, 38.79], [1.54, 11.18, 37.17], [0.18, 12.04, 37.2], [0.47, 13.46, 36.45], [4.14, 14.34, 36.44], [2.26, 12.32, 34.89], [0.9, 13.19, 34.88], [4.79, 12.32, 34.11], [3.42, 13.19, 34.11], [1.54, 11.17, 32.55], [0.17, 12.04, 32.55], [0.46, 13.47, 31.78], [4.14, 14.34, 31.78], [2.26, 12.32, 30.22], [0.9, 13.19, 30.22], [4.79, 12.32, 29.44], [3.42, 13.19, 29.44], [1.55, 11.16, 27.88], [0.18, 12.04, 27.88], [4.06, 11.17, 27.15], [2.7, 12.04, 27.12], [2.28, 12.31, 25.47], [0.9, 13.19, 25.52], [4.68, 12.38, 25.04], [3.43, 13.18, 24.83], [5.04, 0.91, 39.27], [3.79, 1.71, 39.51], [2.64, 0.84, 38.86], [1.26, 1.72, 38.79], [4.42, 15.77, 37.17], [3.06, 0.57, 37.2], [3.35, 1.98, 36.45], [1.98, 2.86, 36.44], [0.1, 0.84, 34.89], [3.78, 1.72, 34.88], [2.62, 0.84, 34.11], [1.26, 1.72, 34.11], [4.43, 15.76, 32.55], [3.06, 0.57, 32.55], [3.34, 1.99, 31.78], [1.98, 2.86, 31.78], [0.1, 0.84, 30.22], [3.78, 1.72, 30.22], [2.62, 0.84, 29.44], [1.26, 1.72, 29.44], [4.43, 15.76, 27.87], [3.06, 0.57, 27.88], [1.89, 15.77, 27.15], [0.53, 0.57, 27.11], [0.11, 0.84, 25.45], [3.77, 1.72, 25.52], [2.52, 0.91, 25.02], [1.27, 1.7, 24.8], [1.43, 3.21, 39.27], [0.19, 4.0, 39.51], [4.08, 3.13, 38.86], [2.7, 4.01, 38.79], [0.81, 2.0, 37.17], [4.5, 2.86, 37.2], [4.79, 4.28, 36.45], [3.42, 5.16, 36.44], [1.54, 3.14, 34.89], [0.17, 4.01, 34.88], [4.07, 3.14, 34.11], [2.7, 4.01, 34.11], [0.82, 1.99, 32.55], [4.5, 2.86, 32.55], [4.79, 4.29, 31.78], [3.42, 5.16, 31.78], [1.54, 3.14, 30.22], [0.18, 4.01, 30.22], [4.07, 3.14, 29.44], [2.7, 4.01, 29.44], [0.83, 1.99, 27.87], [4.5, 2.87, 27.88], [3.33, 2.0, 27.14], [1.97, 2.86, 27.11], [1.55, 3.13, 25.45], [0.17, 4.01, 25.51], [3.96, 3.2, 24.98], [2.7, 4.01, 24.82]], "largest_force_eV_per_A": 0.049}, "run_times": ["structure search with the learned potential PET-MAD and D3 (268 atoms): 869 s on 16 vCPUs (AMD EPYC).", "r²SCAN+rVV10 potentials and edges of a bulk crystal in our DFT code, 2 runs (4 to 8 atoms): 3 to 4 s each on 16 vCPUs (AMD EPYC).", "HSE06 band edges of a bulk crystal in our DFT code, 2 runs (4 to 8 atoms): 4 to 8 s each on 16 vCPUs (AMD EPYC).", "r²SCAN+rVV10 relaxation of a slab in our DFT code, 3 runs (72 to 268 atoms): 91 to 958 s each on 16 vCPUs (AMD EPYC).", "r²SCAN+rVV10 single point of a slab in our DFT code, 3 runs (72 to 268 atoms): 17 to 189 s each on 16 vCPUs (AMD EPYC)."]}